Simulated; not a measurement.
{"material": "amorphous Ge₁₈Si₁₇Te₆₅", "family": "chalcogenide glasses", "design": {"Ge": 18, "As": 0, "Sb": 0, "Si": 17, "Ga": 0, "chalcogens": {"Te": 100}}, "nominal_atomic_percent": {"Ge": 18, "Si": 17, "Te": 65.0}, "method": "One small cell of this glass, which a learned potential quenched from the melt. r²SCAN-D3 in the DFT code relaxed the atoms without spin, in a cell whose volume the potential had set, and HSE06 was run on the result. A gap lies between a cell's highest filled and lowest empty levels at Γ. The gap without tail states leaves about four orbitals per hundred atoms out of each band. The formation energy is from the elements' crystals, with no correction. The quench is many orders of magnitude faster than any real melt's, and the glass has no hydrogen or pores, so a deposited film may be denser or lighter. This composition may crystallise or unmix when it is really melted. In tests r²SCAN-D3 lowered the potential's resting cells by 20 to 75 meV/atom, so the potential's structures are approximate.", "check_against_measurements": "None of these values has been checked against measurements.", "atoms_in_the_cell": {"Ge": 15, "Si": 13, "Te": 52}, "shows_crystalline_order": false, "formation_energy_ev_per_atom": 0.044, "r2scan_gap_ev": 0.29, "r2scan_gap_without_tail_states_ev": 0.947, "hse06_gap_ev": 0.496, "hse06_gap_without_tail_states_ev": 1.283, "relaxation": {"converged": true, "steps": 17, "energy_change_ev": -2.031, "largest_force_left_ev_per_angstrom": 0.051}, "structure_from_the_learned_potential": {"cubic_cell_side_angstrom": 14.15, "positions_angstrom": {"Ge": [[2.817, 2.051, 3.565], [9.443, 5.315, 4.663], [11.082, 9.148, 0.236], [0.673, 9.668, 0.981], [3.226, 5.418, 9.77], [1.214, 12.961, 4.96], [13.059, 11.688, 12.366], [9.882, 1.04, 1.714], [12.878, 12.451, 5.341], [3.982, 10.357, 2.991], [7.948, 11.081, 1.603], [11.322, 12.0, 3.377], [10.547, 13.859, 9.818], [13.383, 3.694, 1.264], [5.642, 4.746, 4.89]], "Si": [[0.541, 5.159, 4.411], [11.961, 4.671, 6.87], [8.909, 12.188, 3.612], [8.619, 5.278, 8.125], [12.542, 11.818, 8.558], [3.424, 9.37, 9.702], [3.358, 2.053, 13.673], [0.901, 3.597, 12.189], [6.045, 11.635, 6.198], [4.79, 9.73, 6.703], [4.782, 9.829, 13.397], [9.106, 1.631, 12.016], [7.624, 7.411, 0.408]], "Te": [[6.917, 4.366, 9.734], [5.057, 1.215, 11.975], [4.988, 12.669, 4.187], [8.428, 10.876, 5.747], [5.699, 13.146, 8.081], [11.902, 13.565, 1.362], [3.305, 5.859, 7.076], [9.718, 3.368, 6.766], [12.474, 5.131, 9.301], [2.748, 4.663, 3.26], [13.443, 6.145, 2.464], [0.679, 0.654, 3.089], [10.191, 6.814, 9.375], [6.022, 2.415, 6.192], [12.01, 14.044, 7.397], [7.653, 8.665, 2.576], [11.545, 6.818, 5.637], [12.809, 10.199, 6.678], [7.329, 4.013, 2.81], [3.382, 1.665, 6.11], [6.058, 5.45, 0.844], [10.762, 3.47, 1.929], [7.927, 0.855, 14.099], [11.554, 0.958, 11.906], [4.451, 1.258, 1.678], [7.507, 6.559, 6.217], [0.382, 11.957, 10.083], [3.508, 1.569, 9.725], [2.56, 10.5, 7.577], [10.01, 6.755, 14.083], [2.993, 4.535, 13.28], [1.813, 7.616, 10.488], [12.999, 4.783, 12.927], [6.599, 8.351, 12.414], [5.615, 11.833, 0.565], [4.583, 8.303, 4.675], [10.58, 11.241, 10.039], [5.698, 8.641, 8.815], [0.858, 6.852, 6.285], [3.666, 11.125, 11.508], [1.123, 3.493, 9.636], [13.122, 8.949, 12.723], [9.485, 11.064, 13.627], [11.914, 9.514, 2.718], [0.946, 12.095, 14.138], [8.084, 0.478, 9.992], [8.733, 4.127, 11.84], [8.613, 0.498, 3.957], [1.02, 1.231, 13.128], [1.374, 10.55, 3.689], [13.586, 3.186, 5.604], [3.181, 8.421, 0.61]]}}, "structure_relaxed_by_dft": {"cubic_cell_side_angstrom": 14.15, "positions_angstrom": {"Ge": [[3.176, 1.833, 3.462], [9.505, 5.528, 4.371], [10.89, 9.204, 0.165], [0.248, 9.543, 1.372], [3.371, 5.162, 10.037], [1.192, 12.802, 5.175], [12.841, 11.59, 12.558], [9.844, 1.176, 1.607], [12.743, 12.424, 5.307], [3.59, 10.12, 3.253], [7.91, 11.121, 1.544], [11.176, 12.156, 3.325], [10.427, 13.921, 9.581], [13.137, 3.535, 1.438], [5.607, 5.291, 5.7]], "Si": [[0.617, 5.08, 4.123], [12.192, 4.818, 6.606], [8.733, 12.332, 3.515], [8.858, 5.555, 8.048], [12.516, 11.782, 8.679], [3.35, 9.084, 9.876], [3.496, 2.084, 13.493], [0.867, 3.38, 12.268], [5.766, 11.618, 6.257], [4.627, 9.615, 6.85], [4.871, 9.857, 13.557], [9.43, 2.012, 11.691], [7.548, 7.356, 0.673]], "Te": [[7.18, 4.653, 9.729], [5.085, 1.403, 11.611], [4.65, 12.52, 4.126], [8.264, 11.169, 5.713], [5.78, 13.179, 8.195], [11.998, 13.783, 1.449], [3.118, 5.016, 6.937], [9.855, 3.698, 6.511], [12.563, 5.052, 9.131], [2.711, 4.328, 2.968], [13.638, 6.12, 2.135], [0.977, 0.491, 3.22], [10.603, 6.987, 9.182], [6.213, 2.942, 6.839], [12.141, 14.099, 7.427], [7.53, 8.825, 2.698], [11.765, 6.93, 5.396], [12.641, 10.204, 6.738], [6.692, 4.184, 3.481], [4.39, 1.039, 5.707], [6.111, 5.329, 1.045], [10.412, 3.697, 1.966], [8.293, 0.839, 13.624], [11.815, 1.186, 11.323], [4.816, 1.466, 1.388], [7.725, 7.016, 6.327], [0.24, 11.923, 10.307], [3.393, 1.016, 9.449], [2.421, 10.343, 7.87], [9.962, 6.766, 0.291], [2.935, 4.591, 13.129], [1.773, 7.261, 10.574], [12.783, 4.281, 12.92], [6.559, 8.207, 12.635], [5.705, 11.995, 0.442], [4.549, 8.19, 4.772], [10.253, 11.352, 9.754], [5.545, 8.295, 8.824], [1.254, 6.759, 5.966], [3.657, 10.915, 11.61], [1.355, 3.26, 9.729], [12.925, 8.85, 12.789], [9.425, 11.195, 13.578], [11.761, 9.651, 2.665], [0.578, 11.972, 0.352], [8.242, 1.126, 9.623], [9.011, 4.514, 11.788], [8.218, 0.616, 3.6], [1.193, 1.106, 13.268], [1.079, 10.27, 4.015], [13.603, 3.146, 5.312], [3.391, 8.617, 1.054]]}}, "run_times": ["a learned potential's quench at 0.5 K/ps in LAMMPS, 4 melts to a run, 4 runs (400 atoms): 6,172 to 6,231 s each on 4 vCPUs (AMD EPYC).", "a learned potential's quench of 6 small cells in LAMMPS (80 atoms): 215 s on 4 vCPUs (AMD EPYC).", "r²SCAN-D3 relaxation, 6 runs (78 to 82 atoms): 133 to 481 s each on 16 vCPUs (AMD EPYC, Intel Xeon).", "r²SCAN-D3 single point, 6 runs (78 to 82 atoms): 9 to 24 s each on 16 vCPUs (AMD EPYC, Intel Xeon).", "HSE06 single point, 6 runs (78 to 82 atoms): 29 to 47 s each on 16 vCPUs (AMD EPYC, Intel Xeon)."]}